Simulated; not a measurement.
{"series": "Pairs of P on a site of Si with a defect on a site of Ge in SiGe ordered as zinc blende, at the charge 0", "what_changes": "the partner", "about": "These values are gathered from the members' own records, and the series may have further members that aren't given here. A pair of members is compared in the methods that have both. The methods disagree on it if two put it in opposite orders, each by more than any stated margin, and it's otherwise too close to tell if one is within that margin. Signs are counted likewise. A percentage is null where the mean size is within the margin. Agreement between methods doesn't show that they're right.", "quantities": [{"quantity": "the relaxation volume, in Å³", "methods_and_checks": ["Plane-wave PAW DFT, from supercells' stresses, with each method on its own lattice. Against measurements, and as a share of their mean size, HSE06 missed the volumes of 12 dopants in Si, Ge, GaAs and diamond by 20% on average, the pressure shifts of 16 levels in Si, Ge, GaAs and InP by 19%, and the traceless dipoles of 6 defects in Si and diamond by 26%, with every clear sign right. Most of those levels' shifts are largely the band's own. No other host was checked, and so no oxide or nitride."], "members": [{"member": "B on a site of Ge", "HSE06": -24.1, "DD-r²SCAN": -23.1, "r²SCAN": -23.2}, {"member": "P on a site of Ge", "HSE06": -1.7, "DD-r²SCAN": -1.4, "r²SCAN": -1.5}], "agreement": {"margin": 0.7, "all methods": {"on_each_member's_sign": {"agree": 2, "disagree": 0}, "on_each_pair's_order": {"agree": 1, "disagree": 0}}, "DD-r²SCAN against HSE06": {"on_each_member's_sign": {"agree": 2, "disagree": 0}, "on_each_pair's_order": {"agree": 1, "disagree": 0}, "mean_difference": 0.65, "mean_absolute_difference_as_percent_of_the_mean_size": 5.0, "mean_absolute_difference_in_changes_between_members_as_percent_of_their_mean_size": 3.1}, "r²SCAN against HSE06": {"on_each_member's_sign": {"agree": 2, "disagree": 0}, "on_each_pair's_order": {"agree": 1, "disagree": 0}, "mean_difference": 0.55, "mean_absolute_difference_as_percent_of_the_mean_size": 4.3, "mean_absolute_difference_in_changes_between_members_as_percent_of_their_mean_size": 3.1}}}]}